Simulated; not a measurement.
{"property": "how strain changes a point defect's energies", "host": "zinc-blende ZnSe", "formula": "ZnSe", "defect": "a vacancy of Se paired with an interstitial H", "symbol": "v_Se–H_i", "method": "Plane-wave PAW DFT, in a supercell of 256 sites with one k-point away from Γ, Gaussian smearing of 0.01 eV and no symmetry, at 0 K and without vibrations, dispersion or spin–orbit coupling. Each charge starts from its own lowest site, structure and spin, which a search of many sites, rebonded shapes and random moves had found in r²SCAN and HSE06, without strain and with an older build. HSE06 relaxed the atoms to 0.005 eV/Å without strain, and to 0.01 at each strain of the series. DD-r²SCAN and r²SCAN each moved the atoms again, without strain. Each method has its own lattice and elastic constants, and its cutoff's middle is 510 eV in HSE06, 570 eV in DD-r²SCAN and 570 eV in r²SCAN. DD-r²SCAN is a dielectric-dependent global hybrid on r²SCAN, whose 15.6% of exact exchange is the inverse of r²SCAN's optical permittivity. G₀W₀ gives only the slope of the host's gap, on r²SCAN's orbitals and lattice and among 6×6×6 k-points. Each relaxed cell was searched for lower electronic states. A strained one starts from the unstrained structure and magnetic order, so another form may come lower under strain. Dipoles come from the stress less the perfect supercell's, averaged over the defect's own symmetry. Charged formation energies have Kumagai and Oba's correction, with r²SCAN's static permittivity and its slope in the strain. Their dipoles take the band edge's own slope, in place of the program's estimated offset.", "known_error": "Against measurements, and as a share of their mean size, HSE06 missed the volumes of 12 dopants in Si, Ge, GaAs and diamond by 20% on average, the pressure shifts of 16 levels in Si, Ge, GaAs and InP by 19%, and the traceless dipoles of 6 defects in Si and diamond by 26%, with every clear sign right. Most of those levels' shifts are largely the band's own. No other host was checked, and so no oxide or nitride.", "definitions": "Strain and stress are positive in tension. The conventional cell's a lies along x and its b in the plane of x and y, and tensors are listed as xx, yy, zz, yz, xz and xy. The elastic dipole is minus the formation energy's slope in the strain, with the atoms' chemical potentials fixed. The relaxation volume is that energy's slope in the pressure, where 1 Å³ is 6.24 meV/GPa. It's the crystal's change of volume at a fixed number of sites. An atom's listed neighbours are only its nearest, and may leave out bonds that are over about a tenth longer. So these volumes and the series leave out the new site that a vacancy's atom may take elsewhere, which its formation volume and enthalpy would include. A charged defect's values depend on where its electrons go, and have the Fermi level tied to the valence band's top unless they name the conduction band. Where a strain splits either edge, dipoles and slopes take its mean, while the series takes the highest valence state and the lowest conduction one. Under biaxial strain the crystal is a film on the named plane with a free face, and under uniaxial stress a bar along the named direction with free sides, both by linear elasticity. Slopes are for the printed orientation under each equivalent plane or direction. The series takes at each sign the one that lowers the energy most, as if the defect could turn. Each charge is oriented and turned by itself, so the difference of two charges' printed slopes needn't be a level's.", "notes": [], "host_crystal": {"space_group": "F-43m", "a_b_c_Å": {"HSE06": [5.701, 5.701, 5.701], "DD-r²SCAN": [5.664, 5.664, 5.664], "r²SCAN": [5.667, 5.667, 5.667]}, "volume_per_atom_Å3": {"HSE06": 23.16, "DD-r²SCAN": 22.71, "r²SCAN": 22.74}, "bulk_modulus_GPa": {"HSE06": 62, "DD-r²SCAN": 67, "r²SCAN": 65}, "elastic_constants_in_HSE06_GPa": {"C11": 87, "C12": 50, "C44": 40}, "band_gap_eV": {"HSE06": 2.34, "DD-r²SCAN": 2.82, "r²SCAN": 1.88}, "gap_under_pressure_meV_per_GPa": {"HSE06": 72.2, "DD-r²SCAN": 69.9, "r²SCAN": 65.7, "G₀W₀": 77.5}, "dipole_to_add_per_unit_charge_for_the_conduction_band_in_HSE06_eV": [4.5, 4.5, 4.5, 0.0, 0.0, 0.0]}, "states": [{"charge": 1, "net_spin_μB": 0, "structure_in_HSE06": {"point_group_within_0.04_Å": "mm2", "in_words": "One H has 2 Zn at 1.80 Å, and lies 0.87 Å from a site of Se, which in the perfect crystal has 4 neighbours at a mean 2.47 Å. The host's other largest moves are Zn by 0.59 Å, Zn by 0.59 Å, Zn by 0.33 Å and Zn by 0.33 Å.", "nearest_atoms_Å": ["H 0.00 0.00 0.00", "Zn -1.20 1.19 0.62", "Zn 1.19 -1.20 0.62", "Zn 1.77 1.77 -2.65", "Zn -1.77 -1.77 -2.65"]}, "Bader_charges_and_volumes_in_HSE06": "H -0.46 e and 13.4 Å³; the perfect host's Se -0.86 e and 31.6 Å³; the perfect host's Zn +0.86 e and 14.7 Å³", "elastic_dipole_eV": {"HSE06": [-0.3, -0.3, 2.6, 0.0, 0.0, 3.7], "DD-r²SCAN": [-0.6, -0.6, 2.4, 0.0, 0.0, 3.7], "r²SCAN": [-0.6, -0.6, 2.3, 0.0, 0.0, 3.6]}, "relaxation_volume_Å3": {"HSE06": 1.8, "DD-r²SCAN": 1.0, "r²SCAN": 1.0}, "relaxation_volume_with_the_Fermi_level_at_the_conduction_band_Å3": {"HSE06": 13.4, "DD-r²SCAN": 12.2, "r²SCAN": 11.5}, "slopes_of_the_formation_energy": {"meV_per_%_of_biaxial_strain": {"(0 0 1)": {"HSE06": 36, "DD-r²SCAN": 40, "r²SCAN": 38}, "(0 1 0), (1 0 0)": {"HSE06": -27, "DD-r²SCAN": -25, "r²SCAN": -24}}, "meV_per_%_of_strain_under_uniaxial_stress": {"[1 1 0]": {"HSE06": -19, "DD-r²SCAN": -16, "r²SCAN": -16}, "[1 -1 0]": {"HSE06": 55, "DD-r²SCAN": 56, "r²SCAN": 55}, "[1 0 -1], [0 1 1], [0 1 -1], [1 0 1]": {"HSE06": -13, "DD-r²SCAN": -12, "r²SCAN": -12}}}}, {"charge": -1, "net_spin_μB": 0, "structure_in_HSE06": {"point_group_within_0.04_Å": "mm2", "in_words": "One H lies between the sites, with 2 Zn at 1.73 Å. A site of Se, which in the perfect crystal has 4 neighbours at a mean 2.47 Å, is empty, with 2 Zn at 1.97 to 1.98 Å and 2 Zn at 2.35 Å from its middle. The host's other largest moves are Zn by 0.79 Å, Zn by 0.78 Å, Zn by 0.36 Å and Zn by 0.36 Å.", "nearest_atoms_Å": ["H 0.00 0.00 -0.65", "Zn -1.20 -1.20 -0.97", "Zn 1.20 1.20 -0.97", "Zn 0.87 -0.87 2.19", "Zn -0.88 0.88 2.19"]}, "Bader_charges_and_volumes_in_HSE06": "H -0.46 e and 9.4 Å³", "elastic_dipole_eV": {"HSE06": [-8.9, -8.9, -1.9, 0.0, 0.0, -0.3], "DD-r²SCAN": [-9.8, -9.8, -2.5, 0.0, 0.0, -0.2], "r²SCAN": [-9.9, -9.9, -2.8, 0.0, 0.0, -0.2]}, "relaxation_volume_Å3": {"HSE06": -16.9, "DD-r²SCAN": -17.7, "r²SCAN": -18.5}, "relaxation_volume_with_the_Fermi_level_at_the_conduction_band_Å3": {"HSE06": -28.5, "DD-r²SCAN": -28.9, "r²SCAN": -29.0}, "slopes_of_the_formation_energy": {"meV_per_%_of_biaxial_strain": {"(0 0 1)": {"HSE06": 155, "DD-r²SCAN": 167, "r²SCAN": 165}, "(0 1 0), (1 0 0)": {"HSE06": 6, "DD-r²SCAN": 8, "r²SCAN": 11}}, "meV_per_%_of_strain_under_uniaxial_stress": {"[1 1 0]": {"HSE06": 81, "DD-r²SCAN": 86, "r²SCAN": 85}, "[1 -1 0]": {"HSE06": 75, "DD-r²SCAN": 82, "r²SCAN": 81}, "[1 0 -1], [0 1 1], [0 1 -1], [1 0 1]": {"HSE06": 3, "DD-r²SCAN": 4, "r²SCAN": 6}}}}], "levels": [{"transition": "(+1/-1)", "above_the_valence_band_eV": {"HSE06": 2.09, "DD-r²SCAN": 2.18, "r²SCAN": 1.59}, "growth_of_its_distance_from_the_valence_band_meV_per_GPa": {"HSE06": -58, "DD-r²SCAN": -58, "r²SCAN": -61}, "growth_of_its_distance_from_the_conduction_band_meV_per_GPa": {"HSE06": 131, "DD-r²SCAN": 128, "r²SCAN": 126}}], "agreement_of_the_methods": "Each of the defect's volumes and slopes has 3 methods. Of the 15 that aren't close to zero, they agree on every sign, and their range is a median 9% of the largest size. They agree on the order of the charges' volumes.", "series_in_HSE06": {"hydrostatic_pressure": {"volume_change_%": [-1.5, 0.0, 1.5], "pressure_GPa": [0.97, 0.0, -0.9], "band_gap_eV": [2.406, 2.338, 2.271], "charge_+1": {"change_in_formation_energy_meV": [7, 0, -15], "the_same_at_the_conduction_band_meV": [75, 0, -82], "mean_distance_from_H_to_its_2_nearest_Zn_Å": [1.787, 1.798, 1.809]}, "charge_-1": {"change_in_formation_energy_meV": [-108, 0, 90], "mean_distance_from_H_to_its_2_nearest_Zn_Å": [1.72, 1.733, 1.745], "mean_distance_from_an_empty_site_of_Se_to_its_neighbours_Å": [2.135, 2.162, 2.191]}, "(+1/-1)_above_the_valence_band_eV": [2.032, 2.09, 2.142]}, "biaxial_strain_on_(0 0 1)_unless_another_is_named": {"strain_%": [-2.0, -1.0, 0.0, 1.0, 2.0], "stress_GPa": [-1.69, -0.82, 0.0, 0.77, 1.49], "volume_change_per_unit_strain": 0.85, "band_gap_eV": [2.35, 2.347, 2.338, 2.248, 2.16], "rise_of_the_valence_top_beyond_its_mean_slope_meV": [60, 28, 0, 51, 98], "what_spin–orbit_coupling_would_add_to_that_rise_meV": [1, 0, 0, -23, -39], "charge_+1": {"plane": ["(0 0 1)", "(0 0 1)", null, "(0 1 0)", "(0 1 0)"], "change_in_formation_energy_meV": [-33, -12, 0, 20, 28], "the_same_at_the_conduction_band_meV": [-21, -4, 0, -70, -150], "mean_distance_from_H_to_its_2_nearest_Zn_Å": [1.771, 1.785, 1.798, 1.8, 1.8]}, "charge_-1": {"plane": ["(0 0 1)", "(0 0 1)", null, "(0 1 0)", "(0 1 0)"], "change_in_formation_energy_meV": [-408, -193, 0, -47, -93], "mean_distance_from_H_to_its_2_nearest_Zn_Å": [1.71, 1.721, 1.733, 1.737, 1.742], "mean_distance_from_an_empty_site_of_Se_to_its_neighbours_Å": [2.147, 2.154, 2.162, 2.181, 2.201]}, "(+1/-1)_above_the_valence_band_eV": [1.902, 2.0, 2.09, 2.056, 2.029]}, "uniaxial_stress_along_[1 1 0]_unless_another_is_named": {"strain_%": [-1.0, 0.0, 1.0], "stress_GPa": [-0.81, 0.0, 0.78], "volume_change_per_unit_strain": 0.43, "band_gap_eV": [2.311, 2.338, 2.292], "rise_of_the_valence_top_beyond_its_mean_slope_meV": [45, 0, 26], "what_spin–orbit_coupling_would_add_to_that_rise_meV": [-19, 0, -5], "charge_+1": {"direction": ["[1 -1 0]", null, "[1 1 0]"], "change_in_formation_energy_meV": [-11, 0, 3], "the_same_at_the_conduction_band_meV": [-39, 0, -43], "mean_distance_from_H_to_its_2_nearest_Zn_Å": [1.786, 1.798, 1.8]}, "charge_-1": {"direction": ["[1 1 0]", null, "[1 0 -1]"], "change_in_formation_energy_meV": [-129, 0, -29], "mean_distance_from_H_to_its_2_nearest_Zn_Å": [1.723, 1.733, 1.735], "mean_distance_from_an_empty_site_of_Se_to_its_neighbours_Å": [2.159, 2.162, 2.175]}, "(+1/-1)_above_the_valence_band_eV": [2.031, 2.09, 2.074]}}, "run_times": ["HSE06 relaxation and search for lower states of the perfect supercell, in the DFT code (256 atoms): 128 s on one H200.", "HSE06 relaxation and search for lower states, in the DFT code, 2 runs (256 atoms): 140 to 146 s each on one H100.", "HSE06 relaxations and searches for lower states under strain of the perfect supercell, in the DFT code, 6 runs (256 atoms): 233 to 467 s each on one H200.", "HSE06 relaxations and searches for lower states under strain, in the DFT code, 2 runs (256 atoms): 1,063 to 1,081 s each on one H100.", "DD-r²SCAN relaxation and search for lower states of the perfect supercell, in the DFT code (256 atoms): 177 s on one H200.", "DD-r²SCAN relaxation and search for lower states, in the DFT code, 2 runs (256 atoms): 200 s each on one H100.", "r²SCAN relaxation and search for lower states of the perfect supercell, in the DFT code (256 atoms): 510 s on 32 vCPUs (Intel Xeon).", "r²SCAN relaxation and search for lower states, in the DFT code, 2 runs (256 atoms): 796 to 901 s each on 32 vCPUs (AMD EPYC 9755)."]}